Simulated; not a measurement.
{"formula": "RhPtIn2", "space_group": "P4/mmm", "property": "Bader charges", "method": {"name": "r²SCAN, with Bader's analysis of the density", "program": "our DFT code", "known_error": "In our tests on over 100 crystals, our DFT code's and VASP's mean charges of an element differed by 0.01 e in the median, and by about 0.3 e at most, in perchlorates, where our DFT code's match a calculation with all the electrons."}, "notes": ["A Bader charge is not an oxidation state: in a salt it's usually smaller, and in an alloy it also counts how the atoms share the space.", "Our own script averages the atoms' charges, and gives any maximum of the density on a bond between two like atoms of a non-metal or metalloid to those atoms.", "Electrons between the atoms, as in an electride, count as an atom's unless the density has a maximum there.", "The values leave out spin–orbit coupling."], "structure": {"cell": {"a": 3.353, "c": 6.074}, "sites": [["Pt", "1a", 0, 0, 0], ["Rh", "1b", 0, 0, 0.5], ["In", "2h", 0.5, 0.5, 0.2548]], "relaxed_in": "r²SCAN", "starting_structure": "a guess, made by putting other elements into a structure that a learned potential had relaxed, and scaling its cell"}, "values": {"mean_charges_e": {"Rh": -0.64, "Pt": -0.96, "In": 0.8}, "mean_basin_volumes_Å3": {"Pt": 20.6, "Rh": 18.1, "In": 14.8}}, "ground_state": {"method": "r²SCAN", "program": "our DFT code", "energy_above_hull_meV_per_atom": 82, "magnetic_order": "none"}, "run_times": {"this_property": ["Our DFT code, r²SCAN single point with Bader charges (4 atoms, 3,072 k-points): 18 s on 4 vCPUs (AMD EPYC)."]}}